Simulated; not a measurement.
{"formula": "BaCoSn", "space_group": "P4/nmm", "property": "magnetic ground state among collinear orders", "method": {"name": "r²SCAN+rVV10", "program": "dft", "known_error": "On metals of V to Ni other than oxides and halides in our tests, it told rightly whether a magnet has a net moment or is an antiferromagnet in 82 of 96, made strong magnets' net moments 14% too large on average, and gave moments to 13 of 22 that have no magnetic order. Its competing phases and elements may have used any of our builds. Put on one zero, their energies agreed within 0.13 meV per atom in nine of ten, but about one magnetic run in fifty ended in another state."}, "notes": ["The moments are spins alone, and a site's is that within a sphere whose radius is about 0.4 of its atom's shortest bond.", "The values with spin–orbit coupling rest on a further run, with no atom moved and the spins started along c. All the others leave it out.", "Plain r²SCAN's moments in the antiferromagnetic metals that we tested were about right where the measured ones are large, but 1 to 2 μB too high where those are about 2 μB or less. Plain r²SCAN also gives moments, small or large, to many metals that have no magnetic order."], "caution": "Some of these results are doubtful; see the notes after them.", "values": {"magnetic_order": "antiferromagnetic", "kind_of_order_is_decided_in_this_method": true, "net_moment_μB_per_formula_unit": 0.0, "site_moments_μB": {"Co": [1.82, -1.82]}, "with_spin_orbit": {"sizes_of_spin_moments_μB": {"Co": 1.82}}, "without_it_on_the_same_k_points": {"sizes_of_spin_moments_μB": {"Co": 1.82}}, "list_of_orders": [{"order": "the ground state's order (spins opposed in half of the Co–Co pairs at 3.34 Å, half at 4.73 Å, half at 7.48 Å and all at 7.51 Å)", "energy_meV_per_magnetic_atom": -32}, {"order": "spins opposed in half of the Co–Co pairs at 3.34 Å, half at 4.73 Å, half at 7.48 Å and none at 7.51 Å", "energy_meV_per_magnetic_atom": -26}, {"order": "spins opposed in half of the Co–Co pairs at 3.34 Å, all at 4.73 Å, half at 7.48 Å and none at 7.51 Å", "energy_meV_per_magnetic_atom": -17.5}, {"order": "spins opposed in half of the Co–Co pairs at 3.34 Å, all at 4.73 Å, half at 7.48 Å and half at 7.51 Å", "energy_meV_per_magnetic_atom": -15.8}, {"order": "spins opposed in all of the Co–Co pairs at 3.34 Å, none at 4.73 Å, all at 7.48 Å and all at 7.51 Å", "energy_meV_per_magnetic_atom": -13.4}, {"order": "parallel spins", "energy_meV_per_magnetic_atom": 0}]}, "structure": {"origin_choice": 2, "cell": {"a": 4.726, "c": 7.525}, "sites": [["Ba", "2c", 0.25, 0.25, 0.3215], ["Co", "2a", 0.75, 0.25, 0], ["Sn", "2c", 0.25, 0.25, 0.8357]], "relaxed_in": "r²SCAN+rVV10", "starting_structure": "a guess, made by putting other elements into a known structure and scaling its cell"}, "ground_state": {"method": "r²SCAN+rVV10", "program": "dft", "energy_above_hull_meV_per_atom": 304}, "notes_on_the_results": {"notes": ["By their coarse meshes of k-points, the list's energies can be several meV off.", "The crystal's relaxation moved far from the starting structure.", "The crystal's strongest bonds, judged by their lengths, formed layers before its relaxation, and now form a three-dimensional network.", "Spins are opposed in half of the Co–Co pairs at 3.34 Å and in half at 4.73 Å. The spins form (101) layers 2.0 Å apart, two up and two down.", "This is the lowest state found from 17 collinear starts. The list's distances and energies, per Co, are from rougher runs with fewer k-points, on the structure relaxed from parallel spins. With the two compared states relaxed and with the full k-points, this state lies 42 meV per Co below parallel spins. The list leaves out further states, from −13.9 up.", "In its magnetic order, a distortion strains the crystal by up to 0.5% and shifts atoms by up to 0.09 Å, which is averaged out in the structure that is given."]}}